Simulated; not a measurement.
{"material": "I-42m Zr₃GeO₈(103) on P-4m2 AlInP₂(100) [zincblende (110)]", "family": "junctions of semiconductors and insulators", "design": {"substrate": "AlInP2", "film": "Zr3GeO8", "fit": 1}, "method": "One abrupt interface between two stoichiometric slabs in vacuum, at 0 K, with the film strained to the substrate. Indices are on the axes of each space group's standard setting. Each crystal was relaxed beforehand in r²SCAN+rVV10 in VASP. The learned potential PET-MAD ranked its faces and endings, and with D3 chose the arrangement, and but for magnetic metals and some other magnets set the film's thinning and inner displacements and each slab's far face, which DFT holds as they are. r²SCAN+rVV10 in our DFT code (PAW, 480 eV, dipole correction) relaxed up to 6 Å on each side of the interface, and the same atoms of each slab alone, for up to three pairs of endings. The values are those of the pair with the highest work of separation less the cost of its two cuts, which is the potential's less what the bare slabs gain in DFT. Band edges are those of the unstrained bulk crystals in HSE06, plus any spin–orbit shift from r²SCAN in VASP, lined up by the atoms' potentials in each slab's middle, and followed to the interface along any field there.", "check_against_measurements": {"summary": "The valence offsets were compared with published measurements on 103 pairs, whatever face was measured, and the conduction offsets on 40, many of them derived from measured gaps. They were 0.91 and 0.93 eV off (root mean square). Half of the valence offsets were within 0.38 eV, but 19 missed by over 1 eV, and the worst by 3.9 eV. Sorted afterwards, those with a face that is said to be made neutral by a partly filled plane, or with a warning of a field, did no better than predicting no change, and those with a gap of over 6 eV were about 1.2 eV off. The work and the dipole are unchecked. About a fifth of the library was added after this comparison: most of its magnets, ordered alloys and semimetals, every crystal of over 24 atoms, and those with Pr, Nd or a noble gas.", "properties": {"valence offset": {"bar": "missed, with a mean error in a change of 0.92 eV, against a bar of 0.35 and 1.76 for predicting no change", "least_change_taken_as_resolved": "0.95 eV"}, "conduction offset": {"bar": "missed, with a mean error in a change of 0.70 eV, against a bar of 0.35 and 1.42 for predicting no change", "least_change_taken_as_resolved": "0.95 eV"}}}, "known_limit": "Our DFT code often warns that a k-mesh, which is shifted off Γ, lacks the crystal's symmetry. For 107 bulk crystals with that warning, the HSE06 gaps were within 0.1 eV of VASP's. Its effect on the slabs is untested.", "warnings": ["Under this face, AlInP₂'s ordered cell has planes with unlike shares of In and Al, where a random alloy's are alike. So its bare levels and the values belong to this ordering and ending, and needn't be the alloy's.", "AlInP₂ is a small ordered cell, which stands for a crystal whose mixed atoms are usually disordered. Its gap and band edges may differ from a random one's by a few tenths of an eV.", "Nothing tests how far the two crystals would react in time, or whether this interface could be grown. Other faces, endings or oxygen contents can give very different values."], "caution": "Some of these results are doubtful; see the notes after them.", "substrate": {"formula": "AlInP2", "space_group": "P-4m2", "lattice_lengths_A": [4.0, 4.0, 5.688], "face": "(100)", "cells_in_the_ending": 1, "outer_planes_before_relaxing": "AlP, InP at 2.0 Å", "on_the_relaxed_bare_face": "each element's outermost atom lies at a depth of 0.0 Å for P, 0.7 Å for Al and 2.1 Å for In", "hse06_gap_eV": 2.19, "r2scan_rvv10_gap_without_spin_orbit_coupling_eV": 1.84, "spin_orbit_coupling_included": true, "bare_ionisation_energy_eV": 5.94, "bare_electron_affinity_eV": 3.76}, "film": {"formula": "Zr3GeO8", "space_group": "I-42m", "lattice_lengths_A": [5.009, 5.009, 10.454], "face": "(103)", "cells_in_the_ending": 1, "outer_planes_before_relaxing": "GeO, O at 0.3 Å, ZrO₂ at 0.8 Å, ZrO₂ at 1.6 Å", "on_the_relaxed_bare_face": "each element's outermost atom lies at a depth of 0.0 Å for O, 0.7 Å for Ge and 1.2 Å for Zr", "note": "The lattice lengths are the unstrained crystal's, and the bare levels the strained film's.", "hse06_gap_eV": 5.72, "r2scan_rvv10_gap_without_spin_orbit_coupling_eV": 4.58, "spin_orbit_coupling_included": true, "bare_ionisation_energy_eV": 8.53, "bare_electron_affinity_eV": 2.82}, "fit": "2 cells of Zr₃GeO₈(103) on 4 of AlInP₂(100), with [31-1] along [021], in 91.0 Å² and 248 atoms; the film is strained by +4.2% and −4.8% in the plane and +0.1% along its normal", "values": {"valence_offset_eV": -2.73, "conduction_offset_eV": 0.8, "work_of_separation_J_per_m2": 1.3, "shortest_distance_across_A": 1.61, "interface_dipole_eV": -0.14, "alignment": "straddling (type I), with the lower conduction edge in AlInP₂ and the higher valence edge in AlInP₂"}, "standard_errors": {"work_of_separation_J_per_m2": 0.01, "valence_offset_eV": 0.07, "conduction_offset_eV": 0.07, "interface_dipole_eV": 0.5, "shortest_distance_across_A": 0.08}, "definitions": {"valence_offset_eV": "The film's valence edge less the substrate's.", "conduction_offset_eV": "The film's conduction edge less the substrate's.", "work_of_separation_J_per_m2": "The energy to part the interface into two relaxed slabs, with the film still strained.", "shortest_distance_across_A": "The shortest distance between an atom of the substrate and one of the film.", "interface_dipole_eV": "How far joining raises the film's levels against the substrate's, from where a common vacuum level puts them.", "standard_errors": "Rough allowances for tied endings, a field in a slab, charge in r²SCAN's bands or a semimetal's gap on the k-mesh. They aren't statistical, and leave out the method's own error."}, "search": ["the learned potential PET-MAD, with D3's dispersion, relaxed 64 placings of 4 pairs of endings, and has a work of separation of 1.36 J/m² for this one", "AlInP₂ ends, before relaxing and in one cell of its face, in AlP, InP at 2.0 Å", "Zr₃GeO₈ ends, before relaxing and in one cell of its face, in GeO, O at 0.3 Å, ZrO₂ at 0.8 Å, ZrO₂ at 1.6 Å", "AlInP₂'s indices are on its ordered cell's axes, and its (100) is the (110) face of its parent zincblende"], "other_endings": ["in the same DFT with Zr₃GeO₈ ending in ZrO₂, ZrO₂ at 0.9 Å, ZrO₂ at 1.8 Å, GeO at 2.3 Å, which ranks 0.05 J/m² behind: valence offset −2.81 eV, conduction offset +0.72 eV, dipole −1.14 eV and work of separation 1.28 J/m², with a bare ionisation energy of 7.62 eV for Zr₃GeO₈ and O–Al nearest across (its joined cell's furthest atom, of O, moved 1.76 Å; less sure, for a field in a slab, a rearranged joined cell and the start of a reaction or of mixing)", "in the same DFT with AlInP₂ ending in InP, AlP at 2.0 Å, which ranks 0.39 J/m² behind: valence offset −2.19 eV, conduction offset +1.34 eV, dipole +0.56 eV and work of separation 0.92 J/m², with a bare ionisation energy of 5.78 eV for AlInP₂ and O–P nearest across (its joined cell's furthest atom, of O, moved 1.34 Å; less sure, for a field in a slab, a rearranged joined cell and the start of a reaction or of mixing)", "another pair of endings ties with the first, in this ranking or in the potential's alone, so its values could have come first"], "bonding": "shortest distance across 1.61 Å (O–P, the film's atom first); contacts within 1.17 times their covalent radii and 0.7 Å of both atoms' shortest: O–P 1.1 per nm² at 1.61 Å, O–Al 3.3 per nm² at 1.74–1.87 Å, Ge–P 1.1 per nm² at 2.38 Å, Ge–Al 1.1 per nm² at 2.51 Å, Zr–P 1.1 per nm² at 3.29 Å, Zr–Al 1.1 per nm² at 3.33 Å", "structure": {"cell_A": [[7.999, 5.688, 0.0], [-7.999, 5.688, 0.0], [0.0, 0.0, 53.76]], "symbols": "In P Al P In P Al P In P Al P In P Al P In P Al P In P Al P In P Al P In P Al P In P Al P In P Al P In P Al P In P Al P In P Al P In P Al P In P Al P In P Al P In P Al P In P Al P In P Al P In P Al P O O Zr O Zr O Zr O O O Ge O O O Zr O Zr O Zr O O O Ge O O O Zr O Zr O Zr O O O Ge O O O Zr O Zr O Zr O O O Ge O O O Zr O Zr O Zr O O O Ge O O O Zr O Zr O Zr O O O Ge O O O Zr O Zr O Zr O O O Ge O O O Zr O Zr O Zr O O O Ge O O O Zr O Zr O Zr O O O Ge O O O Zr O Zr O Zr O O O Ge O O O Zr O Zr O Zr O O O Ge O O O Zr O Zr O Zr O O O Ge O O O Zr O Zr O Zr O O O Ge O O O Zr O Zr O Zr O O O Ge O", "substrate_atoms": 80, "positions_from_the_learned_potential_A": [[-4.01, 5.27, 7.59], [-2.0, 9.63, 7.0], [-2.0, 8.51, 9.09], [-4.0, 7.22, 9.14], [-4.0, 5.67, 11.18], [-2.0, 9.79, 11.14], [-2.0, 8.53, 13.15], [-4.0, 7.24, 13.15], [-4.0, 5.69, 15.15], [-2.0, 9.83, 15.15], [-2.0, 8.53, 17.15], [-4.0, 7.24, 17.15], [-4.0, 5.69, 19.15], [-2.0, 9.83, 19.15], [-1.98, 8.49, 21.1], [-3.99, 7.23, 21.16], [-4.03, 5.75, 23.26], [-1.93, 9.91, 22.95], [-1.97, 8.38, 24.72], [-3.73, 7.07, 25.32], [-0.01, 10.95, 7.59], [1.99, 3.94, 7.0], [2.0, 2.82, 9.09], [-0.0, 1.53, 9.14], [0.0, 11.36, 11.18], [2.0, 4.11, 11.14], [2.0, 2.84, 13.15], [0.0, 1.55, 13.15], [0.0, 0.0, 15.15], [2.0, 4.14, 15.15], [2.0, 2.84, 17.15], [0.0, 1.55, 17.15], [0.0, 0.0, 19.15], [2.0, 4.14, 19.15], [2.01, 2.85, 21.21], [0.01, 1.56, 21.15], [0.0, 0.18, 23.31], [2.02, 3.93, 23.34], [2.38, 2.75, 25.73], [-0.04, 1.63, 25.43], [-0.01, 5.27, 7.59], [1.99, 9.63, 7.0], [2.0, 8.51, 9.09], [-0.0, 7.22, 9.14], [0.0, 5.67, 11.18], [2.0, 9.79, 11.14], [2.0, 8.53, 13.15], [0.0, 7.24, 13.15], [-0.0, 5.69, 15.15], [2.0, 9.83, 15.15], [2.0, 8.53, 17.15], [0.0, 7.24, 17.15], [-0.0, 5.69, 19.15], [2.0, 9.83, 19.15], [1.97, 8.54, 21.15], [0.01, 7.18, 21.2], [0.12, 5.56, 23.22], [1.94, 9.92, 23.08], [1.99, 8.73, 25.12], [0.08, 7.21, 25.18], [3.99, 5.27, 7.59], [-2.0, 3.94, 7.0], [-2.0, 2.82, 9.09], [4.0, 7.22, 9.14], [4.0, 5.67, 11.18], [-2.0, 4.11, 11.14], [-2.0, 2.84, 13.15], [4.0, 7.24, 13.15], [4.0, 5.69, 15.15], [-2.0, 4.14, 15.15], [-2.0, 2.84, 17.15], [4.0, 7.24, 17.15], [4.0, 5.69, 19.15], [-2.0, 4.14, 19.15], [-2.0, 2.82, 21.11], [3.97, 7.24, 21.14], [3.9, 5.53, 23.04], [-2.04, 4.17, 23.03], [-2.0, 2.48, 24.61], [3.82, 7.16, 25.02], [-2.06, 4.78, 46.76], [4.38, 7.51, 46.65], [-1.99, 2.88, 46.15], [3.99, 3.94, 45.6], [4.08, 5.92, 45.4], [6.3, 6.5, 45.48], [1.84, 3.21, 45.22], [2.02, 5.27, 45.0], [-0.23, 3.12, 45.06], [-2.84, 3.6, 44.42], [-0.61, 0.48, 44.17], [3.37, 7.28, 43.93], [4.85, 5.33, 43.56], [-1.11, 5.43, 43.61], [0.84, 6.14, 43.61], [-1.05, 1.46, 42.81], [-1.33, 3.54, 42.69], [0.83, 4.09, 42.69], [4.12, 6.42, 42.0], [-3.22, 2.68, 41.88], [2.12, 6.24, 41.87], [3.72, 4.18, 41.49], [1.99, 3.79, 41.38], [-2.02, 4.88, 41.14], [-0.65, 2.86, 40.84], [5.62, 5.82, 40.72], [-0.47, 0.88, 40.61], [1.39, 4.58, 39.94], [1.29, 6.72, 39.88], [3.54, 7.24, 39.85], [-1.12, 3.96, 39.21], [-0.58, 5.93, 39.05], [-3.15, 3.77, 38.99], [-1.57, 1.68, 38.64], [4.69, 6.96, 38.51], [4.67, 5.23, 38.27], [2.04, 6.06, 37.97], [0.32, 3.33, 37.86], [2.22, 4.07, 37.74], [4.08, 7.77, 37.07], [-0.02, 1.38, 37.01], [-1.77, 4.75, 36.98], [1.57, 7.16, 36.34], [6.12, 6.28, 36.18], [3.55, 4.12, 36.12], [1.13, 4.88, 35.77], [-0.61, 4.47, 35.65], [-0.63, 2.73, 35.41], [-3.26, 3.56, 35.11], [3.01, 6.52, 34.99], [4.92, 7.27, 34.88], [-1.22, 5.28, 34.21], [2.68, 4.58, 34.15], [4.93, 5.1, 34.12], [0.27, 1.82, 33.48], [0.81, 3.79, 33.32], [-1.76, 1.62, 33.26], [3.82, 8.07, 32.91], [2.09, 7.66, 32.79], [2.07, 5.93, 32.54], [3.41, 3.91, 32.24], [-2.32, 4.06, 32.11], [-0.42, 4.76, 32.06], [5.45, 5.64, 31.37], [-2.66, 2.11, 31.32], [-0.42, 2.64, 31.28], [2.79, 5.02, 30.67], [3.44, 6.98, 30.47], [0.78, 4.95, 30.36], [2.36, 2.87, 30.01], [0.65, 2.39, 29.88], [-3.21, 3.53, 29.66], [-1.86, 1.45, 29.46], [4.18, 4.51, 29.31], [2.24, 7.92, 29.19], [-0.11, 3.23, 28.52], [-0.16, 5.41, 28.33], [2.11, 5.9, 28.19], [-2.26, 2.73, 27.93], [-1.88, 4.56, 27.45], [3.76, 7.75, 27.75], [5.34, 5.72, 27.27], [3.52, 5.88, 27.03], [3.26, 4.07, 26.66], [1.94, 1.94, 46.76], [0.38, 10.36, 46.65], [-5.99, 5.72, 46.15], [-0.01, 6.78, 45.6], [0.08, 8.76, 45.4], [2.3, 9.35, 45.48], [-2.16, 6.05, 45.22], [-1.98, 8.11, 45.0], [-4.23, 5.96, 45.06], [-6.84, 6.44, 44.42], [-4.61, 3.33, 44.17], [-0.63, 10.13, 43.93], [0.85, 8.18, 43.56], [2.89, 2.59, 43.61], [-3.16, 8.98, 43.61], [-5.05, 4.3, 42.81], [-5.33, 6.39, 42.69], [-3.17, 6.94, 42.69], [0.12, 9.26, 42.0], [-7.22, 5.53, 41.88], [-1.88, 9.08, 41.87], [-0.28, 7.03, 41.49], [-2.01, 6.63, 41.38], [1.98, 2.03, 41.14], [-4.65, 5.71, 40.84], [1.62, 8.66, 40.72], [-4.47, 3.72, 40.61], [-2.61, 7.42, 39.94], [5.29, 3.88, 39.88], [-0.46, 10.08, 39.85], [-5.12, 6.81, 39.21], [3.42, 3.09, 39.05], [0.85, 0.92, 38.99], [-5.57, 4.53, 38.64], [0.69, 9.81, 38.51], [0.67, 8.07, 38.27], [-1.96, 8.9, 37.97], [-3.68, 6.17, 37.86], [-1.77, 6.92, 37.74], [0.09, 10.61, 37.07], [-4.02, 4.23, 37.01], [2.23, 1.9, 36.98], [5.57, 4.31, 36.34], [2.12, 9.12, 36.18], [-0.45, 6.96, 36.12], [-2.87, 7.72, 35.77], [-4.61, 7.31, 35.65], [-4.63, 5.58, 35.41], [0.74, 0.72, 35.11], [-0.99, 9.36, 34.99], [0.92, 10.11, 34.88], [2.78, 2.43, 34.21], [-1.32, 7.42, 34.15], [0.93, 7.94, 34.12], [-3.73, 4.66, 33.48], [-3.19, 6.63, 33.32], [-5.76, 4.47, 33.26], [-0.18, 10.92, 32.91], [6.08, 4.82, 32.79], [-1.93, 8.77, 32.54], [-0.58, 6.76, 32.23], [-6.32, 6.88, 32.12], [-4.41, 7.61, 32.05], [1.46, 8.46, 31.34], [-6.65, 4.93, 31.26], [-4.43, 5.46, 31.24], [-1.11, 7.84, 30.63], [-0.56, 9.8, 30.45], [-3.15, 7.77, 30.37], [-1.64, 5.74, 29.91], [-3.37, 5.28, 29.82], [0.8, 0.66, 29.67], [2.04, 9.91, 29.29], [0.24, 7.37, 29.13], [6.13, 5.14, 29.32], [-4.23, 6.13, 28.54], [-4.14, 8.28, 28.43], [-2.16, 8.84, 28.06], [-6.32, 5.57, 27.76], [2.14, 1.89, 27.35], [-0.34, 10.64, 27.75], [2.05, 9.9, 26.38], [-1.59, 9.92, 26.66], [-0.04, 6.34, 26.51]], "relaxed_positions_A": [[-4.01, 5.27, 7.59], [-2.0, 9.63, 7.0], [-2.0, 8.51, 9.09], [-4.0, 7.22, 9.14], [-4.0, 5.67, 11.18], [-2.0, 9.79, 11.14], [-2.0, 8.53, 13.15], [-4.0, 7.24, 13.15], [-4.0, 5.69, 15.15], [-2.0, 9.83, 15.15], [-2.0, 8.53, 17.15], [-4.0, 7.24, 17.15], [-4.0, 5.69, 19.15], [-2.0, 9.83, 19.15], [-1.97, 8.5, 21.1], [-3.99, 7.22, 21.18], [-4.02, 5.76, 23.27], [-1.93, 9.91, 22.98], [-1.96, 8.36, 24.73], [-3.73, 7.06, 25.38], [-0.01, 10.95, 7.59], [1.99, 3.94, 7.0], [2.0, 2.82, 9.09], [-0.0, 1.53, 9.14], [0.0, 11.36, 11.18], [2.0, 4.11, 11.14], [2.0, 2.84, 13.15], [0.0, 1.55, 13.15], [0.0, 0.0, 15.15], [2.0, 4.14, 15.15], [2.0, 2.84, 17.15], [0.0, 1.55, 17.15], [0.0, 0.0, 19.15], [2.0, 4.14, 19.15], [2.02, 2.85, 21.21], [0.01, 1.56, 21.17], [0.0, 0.17, 23.3], [2.02, 3.91, 23.37], [2.36, 2.75, 25.72], [-0.05, 1.63, 25.49], [-0.01, 5.27, 7.59], [1.99, 9.63, 7.0], [2.0, 8.51, 9.09], [-0.0, 7.22, 9.14], [0.0, 5.67, 11.18], [2.0, 9.79, 11.14], [2.0, 8.53, 13.15], [0.0, 7.24, 13.15], [0.0, 5.69, 15.15], [2.0, 9.83, 15.15], [2.0, 8.53, 17.15], [0.0, 7.24, 17.15], [0.0, 5.69, 19.15], [2.0, 9.83, 19.15], [1.97, 8.55, 21.15], [0.02, 7.18, 21.21], [0.12, 5.55, 23.21], [1.96, 9.92, 23.11], [1.99, 8.73, 25.13], [0.11, 7.2, 25.18], [3.99, 5.27, 7.59], [-2.0, 3.94, 7.0], [-2.0, 2.82, 9.09], [4.0, 7.22, 9.14], [4.0, 5.67, 11.18], [-2.0, 4.11, 11.14], [-2.0, 2.84, 13.15], [4.0, 7.24, 13.15], [4.0, 5.69, 15.15], [-2.0, 4.14, 15.15], [-2.0, 2.84, 17.15], [4.0, 7.24, 17.15], [4.0, 5.69, 19.15], [-2.0, 4.14, 19.15], [-2.0, 2.82, 21.1], [3.98, 7.24, 21.16], [3.9, 5.53, 23.03], [-2.03, 4.16, 23.06], [-1.98, 2.46, 24.61], [3.82, 7.16, 25.03], [-2.08, 4.81, 46.76], [4.36, 7.54, 46.66], [-2.01, 2.91, 46.16], [3.97, 3.97, 45.6], [4.06, 5.95, 45.4], [6.28, 6.53, 45.49], [1.82, 3.24, 45.22], [2.0, 5.3, 45.0], [-0.25, 3.15, 45.06], [-2.86, 3.63, 44.42], [-0.63, 0.51, 44.18], [3.35, 7.31, 43.93], [4.83, 5.36, 43.57], [-1.13, 5.46, 43.62], [0.82, 6.17, 43.62], [-1.07, 1.49, 42.81], [-1.35, 3.57, 42.7], [0.8, 4.12, 42.7], [4.1, 6.45, 42.0], [-3.24, 2.71, 41.88], [2.1, 6.27, 41.87], [3.7, 4.22, 41.5], [1.97, 3.82, 41.38], [-2.04, 4.91, 41.14], [-0.68, 2.89, 40.84], [5.6, 5.85, 40.73], [-0.49, 0.91, 40.61], [1.37, 4.61, 39.94], [1.27, 6.75, 39.88], [3.52, 7.27, 39.85], [-1.14, 3.99, 39.21], [-0.6, 5.96, 39.05], [-3.17, 3.8, 38.99], [-1.59, 1.71, 38.64], [4.67, 6.99, 38.52], [4.65, 5.26, 38.28], [2.02, 6.09, 37.98], [0.3, 3.36, 37.86], [2.2, 4.1, 37.75], [4.06, 7.8, 37.08], [-0.04, 1.42, 37.02], [-1.79, 4.78, 36.99], [1.55, 7.19, 36.35], [6.09, 6.31, 36.19], [3.53, 4.15, 36.13], [1.11, 4.91, 35.78], [-0.63, 4.5, 35.65], [-0.65, 2.76, 35.41], [-3.28, 3.59, 35.11], [2.99, 6.55, 35.0], [4.9, 7.3, 34.88], [-1.24, 5.31, 34.21], [2.66, 4.61, 34.15], [4.91, 5.13, 34.13], [0.25, 1.85, 33.48], [0.79, 3.82, 33.32], [-1.78, 1.65, 33.26], [3.8, 8.1, 32.91], [2.06, 7.69, 32.79], [2.04, 5.96, 32.55], [3.39, 3.94, 32.25], [-2.33, 4.08, 32.15], [-0.43, 4.8, 32.03], [5.43, 5.68, 31.39], [-2.67, 2.14, 31.3], [-0.43, 2.66, 31.28], [2.79, 5.05, 30.66], [3.43, 7.02, 30.49], [0.79, 4.95, 30.38], [2.36, 2.87, 30.04], [0.64, 2.42, 29.87], [-3.23, 3.55, 29.68], [-1.88, 1.48, 29.46], [4.21, 4.49, 29.36], [2.26, 7.95, 29.15], [-0.12, 3.26, 28.53], [-0.16, 5.43, 28.32], [2.15, 5.89, 28.24], [-2.26, 2.77, 27.91], [-1.91, 4.61, 27.51], [3.77, 7.77, 27.77], [5.33, 5.69, 27.3], [3.52, 5.87, 27.0], [3.25, 4.05, 26.69], [1.92, 1.97, 46.76], [0.36, 10.39, 46.66], [-6.01, 5.75, 46.16], [-0.03, 6.81, 45.6], [0.06, 8.79, 45.4], [2.28, 9.38, 45.49], [-2.18, 6.08, 45.22], [-2.0, 8.14, 45.0], [-4.25, 5.99, 45.06], [-6.86, 6.47, 44.42], [-4.63, 3.36, 44.18], [-0.65, 10.16, 43.93], [0.83, 8.21, 43.57], [2.87, 2.62, 43.62], [-3.18, 9.01, 43.62], [-5.07, 4.33, 42.81], [-5.35, 6.42, 42.7], [-3.19, 6.97, 42.7], [0.1, 9.3, 42.0], [-7.24, 5.56, 41.88], [-1.9, 9.11, 41.87], [-0.3, 7.06, 41.5], [-2.03, 6.66, 41.38], [1.96, 2.06, 41.14], [-4.68, 5.74, 40.84], [1.6, 8.69, 40.73], [-4.49, 3.75, 40.61], [-2.63, 7.45, 39.94], [5.27, 3.91, 39.88], [-0.48, 10.11, 39.85], [-5.14, 6.84, 39.21], [3.4, 3.12, 39.05], [0.83, 0.95, 38.99], [-5.59, 4.56, 38.64], [0.67, 9.84, 38.52], [0.65, 8.1, 38.28], [-1.98, 8.93, 37.98], [-3.7, 6.2, 37.86], [-1.8, 6.95, 37.75], [0.06, 10.64, 37.08], [-4.04, 4.26, 37.02], [2.21, 1.93, 36.99], [5.55, 4.34, 36.35], [2.1, 9.15, 36.19], [-0.47, 6.99, 36.13], [-2.89, 7.75, 35.78], [-4.63, 7.34, 35.65], [-4.65, 5.61, 35.41], [0.71, 0.75, 35.11], [-1.01, 9.39, 35.0], [0.9, 10.14, 34.88], [2.76, 2.46, 34.21], [-1.34, 7.45, 34.15], [0.91, 7.97, 34.13], [-3.75, 4.69, 33.48], [-3.21, 6.66, 33.32], [-5.78, 4.5, 33.26], [-0.2, 10.95, 32.91], [6.06, 4.85, 32.79], [-1.96, 8.8, 32.55], [-0.6, 6.79, 32.24], [-6.33, 6.9, 32.14], [-4.43, 7.65, 32.02], [1.42, 8.49, 31.36], [-6.67, 4.95, 31.24], [-4.44, 5.47, 31.26], [-1.1, 7.86, 30.61], [-0.58, 9.83, 30.47], [-3.15, 7.75, 30.39], [-1.63, 5.73, 29.97], [-3.36, 5.31, 29.84], [0.75, 0.68, 29.68], [2.02, 9.94, 29.32], [0.25, 7.37, 29.14], [6.13, 5.17, 29.31], [-4.24, 6.14, 28.57], [-4.14, 8.27, 28.41], [-2.14, 8.81, 28.1], [-6.34, 5.58, 27.76], [2.12, 1.9, 27.38], [-0.35, 10.63, 27.77], [2.04, 9.87, 26.44], [-1.6, 9.89, 26.68], [0.02, 6.29, 26.51]], "largest_force_eV_per_A": 0.058}, "notes_on_the_results": {"warnings": ["The slab of Zr₃GeO₈ carries a field, by which its levels are put 0.41 eV higher at the interface than in its middle. The values are less sure for that.", "The joined cell has rearranged, moving an atom of Ge in Zr₃GeO₈ by 1.9 Å, and another search could end elsewhere.", "The crystals have begun to react or mix, and the values include that. These atoms have lost at least half of their shortest bonds to their own crystal, and are bonded to the other: 1 O of Zr₃GeO₈ (from Ge to Al) and 1 O of Zr₃GeO₈ (from Ge to P)."]}, "run_times": ["structure search with the learned potential PET-MAD and D3 (248 atoms): 1,209 s on 16 vCPUs (AMD EPYC).", "r²SCAN+rVV10 potentials and edges of a bulk crystal in our DFT code, 2 runs (4 to 12 atoms): 5 to 9 s each on 16 vCPUs (AMD EPYC, Intel Xeon).", "HSE06 band edges of a bulk crystal in our DFT code, 2 runs (4 to 12 atoms): 7 to 13 s each on 16 vCPUs (AMD EPYC).", "r²SCAN+rVV10 relaxation of a slab in our DFT code, 7 runs (80 to 248 atoms): 47 to 1,325 s each on 16 vCPUs (AMD EPYC).", "r²SCAN+rVV10 single point of a slab in our DFT code, 7 runs (80 to 248 atoms): 25 to 210 s each on 16 vCPUs (AMD EPYC, Intel Xeon)."]}